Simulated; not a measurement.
{"series": "Thermal ALD on tetragonal WSi₂(112) with SiH2Cl2", "what_changes": "the metal's precursor", "about": "These values are gathered from the members' own records, and the series may have further members that aren't given here. A pair of members is compared in the methods that have both. The methods disagree on it if two put it in opposite orders, each by more than any stated margin, and it's otherwise too close to tell if one is within that margin. Signs are counted likewise. A percentage is null where the mean size is within the margin. Agreement between methods doesn't show that they're right.", "quantities": [{"quantity": "the lowest temperature at which the film grows, limited or not, in K", "methods_and_checks": ["Our own mean-field simulations of thermal ALD on one face of the film, every 25 °C from 50 to 650 °C, with rate constants from plane-wave DFT: rev-vdW-DF2's structures and vibrations, and each functional's single points. Doses are 10 Pa of the precursor for 2 s and 100 Pa of each co-reactant for 10 s. optB88-vdW is close kin to rev-vdW-DF2, and RPBE has no dispersion, which can give a molecule a false barrier to landing. The model has only the film's own surface and buries free carbon only where a quantity says so, so it can miss the decomposition that ends a real window. It assumes that by-products never return, so that an uphill cycle can run, that a dose of Si or B limits itself, and that just one layer of a compound film can react in a cycle, and mixes freely. It also assumes that H and a co-reactant's own species don't crowd the precursor's, though in DFT's layers they do. Many windows rest on that, so a note gives rev-vdW-DF2's value with shared crowding where it differs. Each cycle has its own list of steps, whose choice can change a carbon-bearing precursor's growth hundreds of times, and decide whether there is any. A full layer can jam, since a step's products need their whole size in it, which can give a false lack of growth. Growth can be very sensitive to those sizes: making one residue 7% smaller cut one cycle's a hundredfold, and giving fragments that differ only in H their own sizes, in place of one, moved some onsets by over 200 K, in several functionals alike. Growth counts as the film's where it's near its composition, the precursor doesn't go on depositing with its residues, and no one foreign solid stays favoured, with over one atom a nm² of its foreign elements on the face, through all the doses (in unlimited growth, the precursor's) of the last cycle, or of most of the last ones where they swing. One usually is after some dose, so a real film may be impure. Growth doesn't count as self-limited where a longer dose of the precursor, or of a co-reactant with Al or Zn, was found to raise the deposit steeply, to several layers. All four functionals put every checked deposition from a halide, a carbonyl or RuO4 too far uphill, by about half of its enthalpy's mean size, so a lack of growth, or etching, may be false even where they agree. This model missed our pass mark against published processes (70% of each outcome right, and temperatures within 50 K, better than guessing their median and 75% in order). So did an earlier version, whose cases guided its changes. It ran at its own doses, on flat faces, and is fitted to no case, but wasn't built blind to any. Growth counted, self-limited or not, at any temperature that the paper tried, unless one foreign solid stayed favoured. The figures are rev-vdW-DF2's. Its new cases are too few for a pass. Of 6 processes that grew the metal, it grew it in 3, but all of those are just old cases with one more dose. In 6 that grew an oxide or a nitride, it grew no metal, but nothing else either. For 7 precursors, its temperatures of decomposition were a mean 219 K from the published ones (42% of the absolute temperature; +162 K with its sign), or 120 K (23%; +40 K) if their carbon can become graphite, against 85 K for guessing their median. Many of the published ones are only upper bounds, and one is disputed. On the old cases, which are no test of the changes, it grew the metal in 19 of the 24 that did (RPBE in 4, and rev-vdW-DF2 in 2 if every adsorbate crowds every other), and wrongly in 3 of the 11 that didn't. It was off by 78 K (16%; +58 K) in 18 lowest reported temperatures of growth, against 47 K for guessing, and by 267 K (50%; +255 K) in 8 of decomposition, or 126 K (24%; +37 K) with graphite, against 86 K. Temperatures outside 50 to 650 °C count as those ends, and without graphite 9 of the 15 precursors didn't decompose below 650 °C. Most of the processes that grew the metal burn the ligands of Ru, Rh or Ir, and none confirms the model's growth from a chloride, or of a silicide or an aluminide. The model also missed our pass mark on published processes for Co, Cu, Ni, Pt, W and four nitrides, with no silicide or aluminide among them. They were listed beforehand, but the model was then changed after runs on closely related cycles, and a few weren't calculated. In rev-vdW-DF2 it grew the metal in 13 of 15 that did (7 if every adsorbate crowds every other, and 4 in RPBE), though two of those were only a Cu precursor's own decomposition. The count stayed at 13 until more of nitrogen's steps were added, which made it 14, but that came after these results had been seen, so the gain is no test. It grew the metal in just 2 of 12 more that had been set aside as poorer tests. It grew a conducting nitride in 2 of 10 that did, and only from 450 °C. Of 28 that gave an oxide, another nitride or nothing, it wrongly grew the conductor in 11 (4 with that crowding), and nothing in 14. With O₂ or O₃ as the only co-reactant, all 12 processes of Co, Cu, Ni and W really gave oxides, but it gave the metal in 7. It was off by a mean 122 K (23% of the absolute temperature; +89 K with its sign) in 11 lowest reported temperatures of growth, most of all on the nitrides, against 79 K for guessing their median. In 11 temperatures of decomposition, many only bounds and none on Cu or Ni, it was off by 264 K (51%; +264 K), or 135 K (26%; +84 K) with graphite, against 66 K. Those figures count as 650 °C the 2 that didn't grow below that, and the 7 that didn't decompose (1 with graphite)."], "members": [{"member": "W((CH3)3CN)2(N(CH3)2)2", "note": "None up to 923 K in rev-vdW-DF2, r²SCAN+rVV10, optB88-vdW and RPBE. Any metal from the precursor by itself grows at this compound face's rates, though it would soon cover the face, so such growth may be false. The precursor's carbon has no sink in the model's main runs, so any that stays shuts the face, and limits the growth by assumption. A lack of deposition by the precursor alone, or a window's upper end, is therefore no sign that it's stable. In the other limit, if its carbon can also become graphite with no barrier, which may be too easy, the precursor alone first goes on depositing at 600 °C in rev-vdW-DF2. Only bare C atoms and chains become graphite, so any other fragments can jam the face, and delay that by over 100 K. Near or below the simulated amounts of N* and Si*, DFT's layers rebuild the face or react, so their saturation is unsure, and a real face may go on reacting."}, {"member": "W(C6H6)2", "note": "None up to 923 K in rev-vdW-DF2, r²SCAN+rVV10, optB88-vdW and RPBE. The cycles already deposit from 898 K in rev-vdW-DF2 (solid SiC) and 898 K in optB88-vdW (solid SiC), and only the favouring of that solid keeps this from counting. How much of it would form wasn't calculated. The precursor's carbon has no sink in the model's main runs, so any that stays shuts the face, and limits the growth by assumption. A lack of deposition by the precursor alone, or a window's upper end, is therefore no sign that it's stable. In the other limit, if its carbon can also become graphite with no barrier, which may be too easy, the precursor alone first goes on depositing at 650 °C in rev-vdW-DF2. Only bare C atoms and chains become graphite, so any other fragments can jam the face, and delay that by over 100 K. Near or below the simulated amounts of Si*, DFT's layers rebuild the face or react, so their saturation is unsure, and a real face may go on reacting."}, {"member": "W(CH3)6", "note": "None up to 923 K in rev-vdW-DF2, r²SCAN+rVV10, optB88-vdW and RPBE. Any metal from the precursor by itself grows at this compound face's rates, though it would soon cover the face, so such growth may be false. The precursor's carbon has no sink in the model's main runs, so any that stays shuts the face, and limits the growth by assumption. A lack of deposition by the precursor alone, or a window's upper end, is therefore no sign that it's stable. In the other limit, if its carbon can also become graphite with no barrier, which may be too easy, the precursor alone first goes on depositing at 275 °C in rev-vdW-DF2. Only bare C atoms and chains become graphite, so any other fragments can jam the face, and delay that by over 100 K. Near or below the simulated amounts of CHC*, DFT's layers rebuild the face or react, so their saturation is unsure, and a real face may go on reacting."}, {"member": "W(CO)6", "note": "None up to 923 K in r²SCAN+rVV10 and RPBE. With shared crowding, none. Any metal from the precursor by itself grows at this compound face's rates, though it would soon cover the face, so such growth may be false. The precursor's carbon has no sink in the model's main runs, so any that stays shuts the face, and limits the growth by assumption. A lack of deposition by the precursor alone, or a window's upper end, is therefore no sign that it's stable. In the other limit, if its carbon can also become graphite with no barrier, which may be too easy, the precursor alone first goes on depositing at 250 °C in rev-vdW-DF2. Only bare C atoms and chains become graphite, so any other fragments can jam the face, and delay that by over 100 K.", "rev-vdW-DF2": 848.0, "optB88-vdW": 873.0}, {"member": "WBr5", "note": "None up to 923 K in rev-vdW-DF2, r²SCAN+rVV10, optB88-vdW and RPBE. Any metal from the precursor by itself grows at this compound face's rates, though it would soon cover the face, so such growth may be false. WBr4 (which is assumed to be as volatile as WCl4) leaves as fast as its vapour pressure in the model allows at 150 °C in rev-vdW-DF2; 200 °C in optB88-vdW. That rate is an upper bound, and the pressure can be several powers of ten off, so any etching, onset or end of growth there is unsure. In rev-vdW-DF2 at 400 °C a dose converts or removes nearly all of the main solid in the one layer within reach, so with a deeper reach it might go on. Near or below the simulated amounts of Br* and Cl*, DFT's layers rebuild the face or react, so their saturation is unsure, and a real face may go on reacting."}, {"member": "WCl5", "note": "None up to 923 K in RPBE. With shared crowding, none. At 400 °C rev-vdW-DF2 favours solid WCl3 after WCl5, by 0.09 eV an atom. The model keeps such atoms on top, for another dose to remove, so a real film may be less pure, or that solid. WCl4 leaves as fast as its vapour pressure in the model allows at 125 to 150 °C in rev-vdW-DF2; 75 °C in r²SCAN+rVV10; 175 °C in optB88-vdW. That rate is an upper bound, and the pressure can be several powers of ten off, so any etching, onset or end of growth there is unsure. Up to 400 °C the film is etched as WCl4 in only some functionals (350 to 400 °C in RPBE), so that may be their error. Whether the film grows up to 400 °C in rev-vdW-DF2 is reversed if a metal atom can join or leave the film with one halogen, as at a kink. In rev-vdW-DF2 at 350 to 400 °C a dose converts or removes nearly all of the main solid in the one layer within reach, so with a deeper reach it might go on. Near or below the simulated amounts of Cl* and Si*, DFT's layers rebuild the face or react, so their saturation is unsure, and a real face may go on reacting.", "rev-vdW-DF2": 648.0, "r²SCAN+rVV10": 798.0, "optB88-vdW": 673.0}, {"member": "WCl6", "note": "None up to 923 K in r²SCAN+rVV10 and RPBE. With shared crowding, none. At 400 °C rev-vdW-DF2 favours solid WCl3 after WCl6, by 0.10 eV an atom. The model keeps such atoms on top, for another dose to remove, so a real film may be less pure, or that solid. Up to 400 °C the film is etched as WCl5 in only some functionals (325 °C in RPBE), so that may be their error. Up to 400 °C the film is etched as WCl4 in only some functionals (350 to 400 °C in RPBE), so that may be their error. Whether the film grows up to 400 °C in rev-vdW-DF2 is reversed if a metal atom can join or leave the film with one halogen, as at a kink. In rev-vdW-DF2 at 350 to 400 °C a dose converts or removes nearly all of the main solid in the one layer within reach, so with a deeper reach it might go on. Near or below the simulated amounts of Cl* and Si*, DFT's layers rebuild the face or react, so their saturation is unsure, and a real face may go on reacting.", "rev-vdW-DF2": 648.0, "optB88-vdW": 673.0}, {"member": "WF6", "note": "None up to 923 K in r²SCAN+rVV10 and RPBE. With shared crowding, none. Near or below the simulated amounts of Cl* and F*, DFT's layers rebuild the face or react, so their saturation is unsure, and a real face may go on reacting.", "rev-vdW-DF2": 848.0, "optB88-vdW": 873.0}, {"member": "WO2Cl2", "note": "None up to 923 K in rev-vdW-DF2, r²SCAN+rVV10, optB88-vdW and RPBE. The cycles already deposit from 848 K in rev-vdW-DF2 (solid SiO2) and 848 K in optB88-vdW (solid SiO2), and only the favouring of that solid keeps this from counting. How much of it would form wasn't calculated. SiO leaves as fast as its vapour pressure in the model allows at 550 to 650 °C in rev-vdW-DF2; 550 to 650 °C in optB88-vdW; 425 °C in RPBE. That rate is an upper bound, and the pressure can be several powers of ten off, so any etching, onset or end of growth there is unsure. In rev-vdW-DF2 WO2Cl2's dose is over 10,000 times its vapour pressure at 50 °C, so it would probably just condense there. The model doesn't let it, so any growth there may be false. Near or below the simulated amounts of O*, DFT's layers rebuild the face or react, so their saturation is unsure, and a real face may go on reacting."}, {"member": "WOCl4", "note": "None up to 923 K in rev-vdW-DF2, r²SCAN+rVV10, optB88-vdW and RPBE. The cycles already deposit from 848 K in optB88-vdW (solid SiO2), and only the favouring of that solid keeps this from counting. How much of it would form wasn't calculated. SiO or WOCl3 leaves as fast as its vapour pressure in the model allows at 550 to 625 °C in rev-vdW-DF2; 150 and 550 to 650 °C in optB88-vdW. That rate is an upper bound, and the pressure can be several powers of ten off, so any etching, onset or end of growth there is unsure. Near or below the simulated amounts of O*, DFT's layers rebuild the face or react, so their saturation is unsure, and a real face may go on reacting."}, {"member": "WOF4", "note": "None up to 923 K in r²SCAN+rVV10 and RPBE. With shared crowding, none. The cycles already deposit from 848 K in rev-vdW-DF2 (solid SiO2) and 848 K in optB88-vdW (solid SiO2), and only the favouring of that solid keeps this from counting. How much of it would form wasn't calculated. SiO leaves as fast as its vapour pressure in the model allows at 550 to 600 °C in rev-vdW-DF2; 550 to 650 °C in optB88-vdW. That rate is an upper bound, and the pressure can be several powers of ten off, so any etching, onset or end of growth there is unsure. Near or below the simulated amounts of Cl*, F* and O*, DFT's layers rebuild the face or react, so their saturation is unsure, and a real face may go on reacting.", "rev-vdW-DF2": 873.0, "optB88-vdW": 923.0}], "agreement": {"margin": 25.0, "all methods": {"on_each_member's_sign": {"agree": 5, "disagree": 0}, "on_each_pair's_order": {"agree": 6, "disagree": 0, "too_close_to_tell": 4}}, "optB88-vdW against rev-vdW-DF2": {"on_each_member's_sign": {"agree": 5, "disagree": 0}, "on_each_pair's_order": {"agree": 6, "disagree": 0, "too_close_to_tell": 4}, "mean_difference": 30.0, "mean_absolute_difference_as_percent_of_the_mean_size": 3.9, "mean_absolute_difference_in_changes_between_members_as_percent_of_their_mean_size": 7.7}}}, {"quantity": "the lowest temperature at which the precursor by itself goes on depositing its metal, or a carbide, nitride, oxide or phosphide of it, in K", "methods_and_checks": ["Our own mean-field simulations of thermal ALD on one face of the film, every 25 °C from 50 to 650 °C, with rate constants from plane-wave DFT: rev-vdW-DF2's structures and vibrations, and each functional's single points. Doses are 10 Pa of the precursor for 2 s and 100 Pa of each co-reactant for 10 s. optB88-vdW is close kin to rev-vdW-DF2, and RPBE has no dispersion, which can give a molecule a false barrier to landing. The model has only the film's own surface and buries free carbon only where a quantity says so, so it can miss the decomposition that ends a real window. It assumes that by-products never return, so that an uphill cycle can run, that a dose of Si or B limits itself, and that just one layer of a compound film can react in a cycle, and mixes freely. It also assumes that H and a co-reactant's own species don't crowd the precursor's, though in DFT's layers they do. Many windows rest on that, so a note gives rev-vdW-DF2's value with shared crowding where it differs. Each cycle has its own list of steps, whose choice can change a carbon-bearing precursor's growth hundreds of times, and decide whether there is any. A full layer can jam, since a step's products need their whole size in it, which can give a false lack of growth. Growth can be very sensitive to those sizes: making one residue 7% smaller cut one cycle's a hundredfold, and giving fragments that differ only in H their own sizes, in place of one, moved some onsets by over 200 K, in several functionals alike. Growth counts as the film's where it's near its composition, the precursor doesn't go on depositing with its residues, and no one foreign solid stays favoured, with over one atom a nm² of its foreign elements on the face, through all the doses (in unlimited growth, the precursor's) of the last cycle, or of most of the last ones where they swing. One usually is after some dose, so a real film may be impure. Growth doesn't count as self-limited where a longer dose of the precursor, or of a co-reactant with Al or Zn, was found to raise the deposit steeply, to several layers. All four functionals put every checked deposition from a halide, a carbonyl or RuO4 too far uphill, by about half of its enthalpy's mean size, so a lack of growth, or etching, may be false even where they agree. This model missed our pass mark against published processes (70% of each outcome right, and temperatures within 50 K, better than guessing their median and 75% in order). So did an earlier version, whose cases guided its changes. It ran at its own doses, on flat faces, and is fitted to no case, but wasn't built blind to any. Growth counted, self-limited or not, at any temperature that the paper tried, unless one foreign solid stayed favoured. The figures are rev-vdW-DF2's. Its new cases are too few for a pass. Of 6 processes that grew the metal, it grew it in 3, but all of those are just old cases with one more dose. In 6 that grew an oxide or a nitride, it grew no metal, but nothing else either. For 7 precursors, its temperatures of decomposition were a mean 219 K from the published ones (42% of the absolute temperature; +162 K with its sign), or 120 K (23%; +40 K) if their carbon can become graphite, against 85 K for guessing their median. Many of the published ones are only upper bounds, and one is disputed. On the old cases, which are no test of the changes, it grew the metal in 19 of the 24 that did (RPBE in 4, and rev-vdW-DF2 in 2 if every adsorbate crowds every other), and wrongly in 3 of the 11 that didn't. It was off by 78 K (16%; +58 K) in 18 lowest reported temperatures of growth, against 47 K for guessing, and by 267 K (50%; +255 K) in 8 of decomposition, or 126 K (24%; +37 K) with graphite, against 86 K. Temperatures outside 50 to 650 °C count as those ends, and without graphite 9 of the 15 precursors didn't decompose below 650 °C. Most of the processes that grew the metal burn the ligands of Ru, Rh or Ir, and none confirms the model's growth from a chloride, or of a silicide or an aluminide. The model also missed our pass mark on published processes for Co, Cu, Ni, Pt, W and four nitrides, with no silicide or aluminide among them. They were listed beforehand, but the model was then changed after runs on closely related cycles, and a few weren't calculated. In rev-vdW-DF2 it grew the metal in 13 of 15 that did (7 if every adsorbate crowds every other, and 4 in RPBE), though two of those were only a Cu precursor's own decomposition. The count stayed at 13 until more of nitrogen's steps were added, which made it 14, but that came after these results had been seen, so the gain is no test. It grew the metal in just 2 of 12 more that had been set aside as poorer tests. It grew a conducting nitride in 2 of 10 that did, and only from 450 °C. Of 28 that gave an oxide, another nitride or nothing, it wrongly grew the conductor in 11 (4 with that crowding), and nothing in 14. With O₂ or O₃ as the only co-reactant, all 12 processes of Co, Cu, Ni and W really gave oxides, but it gave the metal in 7. It was off by a mean 122 K (23% of the absolute temperature; +89 K with its sign) in 11 lowest reported temperatures of growth, most of all on the nitrides, against 79 K for guessing their median. In 11 temperatures of decomposition, many only bounds and none on Cu or Ni, it was off by 264 K (51%; +264 K), or 135 K (26%; +84 K) with graphite, against 66 K. Those figures count as 650 °C the 2 that didn't grow below that, and the 7 that didn't decompose (1 with graphite)."], "members": [{"member": "W((CH3)3CN)2(N(CH3)2)2", "note": "No temperature can be given in RPBE. Any metal from the precursor by itself grows at this compound face's rates, though it would soon cover the face, so such growth may be false. The precursor's carbon has no sink in the model's main runs, so any that stays shuts the face, and limits the growth by assumption. A lack of deposition by the precursor alone, or a window's upper end, is therefore no sign that it's stable. In the other limit, if its carbon can also become graphite with no barrier, which may be too easy, the precursor alone first goes on depositing at 600 °C in rev-vdW-DF2. Only bare C atoms and chains become graphite, so any other fragments can jam the face, and delay that by over 100 K. Near or below the simulated amounts of N*, DFT's layers rebuild the face or react, so their saturation is unsure, and a real face may go on reacting.", "rev-vdW-DF2": 873.0, "r²SCAN+rVV10": 873.0, "optB88-vdW": 873.0}, {"member": "W(C6H6)2", "note": "No temperature can be given in rev-vdW-DF2, r²SCAN+rVV10, optB88-vdW and RPBE. The precursor's carbon has no sink in the model's main runs, so any that stays shuts the face, and limits the growth by assumption. A lack of deposition by the precursor alone, or a window's upper end, is therefore no sign that it's stable. In the other limit, if its carbon can also become graphite with no barrier, which may be too easy, the precursor alone first goes on depositing at 650 °C in rev-vdW-DF2. Only bare C atoms and chains become graphite, so any other fragments can jam the face, and delay that by over 100 K."}, {"member": "W(CH3)6", "note": "No temperature can be given in RPBE. With shared crowding, 573 K. Any metal from the precursor by itself grows at this compound face's rates, though it would soon cover the face, so such growth may be false. The precursor's carbon has no sink in the model's main runs, so any that stays shuts the face, and limits the growth by assumption. A lack of deposition by the precursor alone, or a window's upper end, is therefore no sign that it's stable. In the other limit, if its carbon can also become graphite with no barrier, which may be too easy, the precursor alone first goes on depositing at 275 °C in rev-vdW-DF2. Only bare C atoms and chains become graphite, so any other fragments can jam the face, and delay that by over 100 K. Near or below the simulated amounts of CHC*, DFT's layers rebuild the face or react, so their saturation is unsure, and a real face may go on reacting.", "rev-vdW-DF2": 548.0, "r²SCAN+rVV10": 523.0, "optB88-vdW": 573.0}, {"member": "W(CO)6", "note": "No temperature can be given in RPBE. Any metal from the precursor by itself grows at this compound face's rates, though it would soon cover the face, so such growth may be false. The precursor's carbon has no sink in the model's main runs, so any that stays shuts the face, and limits the growth by assumption. A lack of deposition by the precursor alone, or a window's upper end, is therefore no sign that it's stable. In the other limit, if its carbon can also become graphite with no barrier, which may be too easy, the precursor alone first goes on depositing at 250 °C in rev-vdW-DF2. Only bare C atoms and chains become graphite, so any other fragments can jam the face, and delay that by over 100 K.", "rev-vdW-DF2": 523.0, "r²SCAN+rVV10": 573.0, "optB88-vdW": 523.0}, {"member": "WBr5", "note": "None up to 923 K in r²SCAN+rVV10 and optB88-vdW. Any metal from the precursor by itself grows at this compound face's rates, though it would soon cover the face, so such growth may be false. WBr4 (which is assumed to be as volatile as WCl4) leaves as fast as its vapour pressure in the model allows at 150 °C in rev-vdW-DF2; 200 °C in optB88-vdW. That rate is an upper bound, and the pressure can be several powers of ten off, so any etching, onset or end of growth there is unsure. Near or below the simulated amounts of Br*, DFT's layers rebuild the face or react, so their saturation is unsure, and a real face may go on reacting.", "rev-vdW-DF2": 923.0, "RPBE": 623.0}, {"member": "WCl5", "note": "None up to 923 K in rev-vdW-DF2, r²SCAN+rVV10, optB88-vdW and RPBE. WCl4 leaves as fast as its vapour pressure in the model allows at 125 °C in rev-vdW-DF2; 75 °C in r²SCAN+rVV10. That rate is an upper bound, and the pressure can be several powers of ten off, so any etching, onset or end of growth there is unsure. Near or below the simulated amounts of Cl*, DFT's layers rebuild the face or react, so their saturation is unsure, and a real face may go on reacting."}, {"member": "WCl6", "note": "None up to 923 K in rev-vdW-DF2, r²SCAN+rVV10, optB88-vdW and RPBE. Near or below the simulated amounts of Cl*, DFT's layers rebuild the face or react, so their saturation is unsure, and a real face may go on reacting."}, {"member": "WF6", "note": "None up to 923 K in rev-vdW-DF2, r²SCAN+rVV10, optB88-vdW and RPBE. Near or below the simulated amounts of F*, DFT's layers rebuild the face or react, so their saturation is unsure, and a real face may go on reacting."}, {"member": "WO2Cl2", "note": "None up to 923 K in rev-vdW-DF2, r²SCAN+rVV10, optB88-vdW and RPBE. SiO leaves as fast as its vapour pressure in the model allows at 550 °C in rev-vdW-DF2; 425 °C in RPBE. That rate is an upper bound, and the pressure can be several powers of ten off, so any etching, onset or end of growth there is unsure. In rev-vdW-DF2 WO2Cl2's dose is over 10,000 times its vapour pressure at 50 °C, so it would probably just condense there. The model doesn't let it, so any growth there may be false. Near or below the simulated amounts of O*, DFT's layers rebuild the face or react, so their saturation is unsure, and a real face may go on reacting."}, {"member": "WOCl4", "note": "None up to 923 K in rev-vdW-DF2, r²SCAN+rVV10, optB88-vdW and RPBE. WOCl3 leaves as fast as its vapour pressure in the model allows at 150 °C in optB88-vdW. That rate is an upper bound, and the pressure can be several powers of ten off, so any etching, onset or end of growth there is unsure. Near or below the simulated amounts of O*, DFT's layers rebuild the face or react, so their saturation is unsure, and a real face may go on reacting."}, {"member": "WOF4", "note": "None up to 923 K in rev-vdW-DF2, r²SCAN+rVV10, optB88-vdW and RPBE. Near or below the simulated amounts of F* and O*, DFT's layers rebuild the face or react, so their saturation is unsure, and a real face may go on reacting."}], "agreement": {"margin": 25.0, "all methods but RPBE": {"on_each_member's_sign": {"agree": 3, "disagree": 0}, "on_each_pair's_order": {"agree": 2, "disagree": 1}}, "all methods": {"on_each_member's_sign": {"agree": 4, "disagree": 0}, "on_each_pair's_order": {"agree": 2, "disagree": 1}}, "r²SCAN+rVV10 against rev-vdW-DF2": {"on_each_member's_sign": {"agree": 3, "disagree": 0}, "on_each_pair's_order": {"agree": 2, "disagree": 0, "too_close_to_tell": 1}, "mean_difference": 8.33, "mean_absolute_difference_as_percent_of_the_mean_size": 3.9, "mean_absolute_difference_in_changes_between_members_as_percent_of_their_mean_size": 21.4}, "optB88-vdW against rev-vdW-DF2": {"on_each_member's_sign": {"agree": 3, "disagree": 0}, "on_each_pair's_order": {"agree": 2, "disagree": 0, "too_close_to_tell": 1}, "mean_difference": 8.33, "mean_absolute_difference_as_percent_of_the_mean_size": 1.3, "mean_absolute_difference_in_changes_between_members_as_percent_of_their_mean_size": 7.1}}}, {"quantity": "the lowest temperature at which one dose of the precursor by itself leaves a C atom a nm² in broken ligands, in K", "methods_and_checks": ["Our own mean-field simulations of thermal ALD on one face of the film, every 25 °C from 50 to 650 °C, with rate constants from plane-wave DFT: rev-vdW-DF2's structures and vibrations, and each functional's single points. Doses are 10 Pa of the precursor for 2 s and 100 Pa of each co-reactant for 10 s. optB88-vdW is close kin to rev-vdW-DF2, and RPBE has no dispersion, which can give a molecule a false barrier to landing. The model has only the film's own surface and buries free carbon only where a quantity says so, so it can miss the decomposition that ends a real window. It assumes that by-products never return, so that an uphill cycle can run, that a dose of Si or B limits itself, and that just one layer of a compound film can react in a cycle, and mixes freely. It also assumes that H and a co-reactant's own species don't crowd the precursor's, though in DFT's layers they do. Many windows rest on that, so a note gives rev-vdW-DF2's value with shared crowding where it differs. Each cycle has its own list of steps, whose choice can change a carbon-bearing precursor's growth hundreds of times, and decide whether there is any. A full layer can jam, since a step's products need their whole size in it, which can give a false lack of growth. Growth can be very sensitive to those sizes: making one residue 7% smaller cut one cycle's a hundredfold, and giving fragments that differ only in H their own sizes, in place of one, moved some onsets by over 200 K, in several functionals alike. Growth counts as the film's where it's near its composition, the precursor doesn't go on depositing with its residues, and no one foreign solid stays favoured, with over one atom a nm² of its foreign elements on the face, through all the doses (in unlimited growth, the precursor's) of the last cycle, or of most of the last ones where they swing. One usually is after some dose, so a real film may be impure. Growth doesn't count as self-limited where a longer dose of the precursor, or of a co-reactant with Al or Zn, was found to raise the deposit steeply, to several layers. All four functionals put every checked deposition from a halide, a carbonyl or RuO4 too far uphill, by about half of its enthalpy's mean size, so a lack of growth, or etching, may be false even where they agree. This model missed our pass mark against published processes (70% of each outcome right, and temperatures within 50 K, better than guessing their median and 75% in order). So did an earlier version, whose cases guided its changes. It ran at its own doses, on flat faces, and is fitted to no case, but wasn't built blind to any. Growth counted, self-limited or not, at any temperature that the paper tried, unless one foreign solid stayed favoured. The figures are rev-vdW-DF2's. Its new cases are too few for a pass. Of 6 processes that grew the metal, it grew it in 3, but all of those are just old cases with one more dose. In 6 that grew an oxide or a nitride, it grew no metal, but nothing else either. For 7 precursors, its temperatures of decomposition were a mean 219 K from the published ones (42% of the absolute temperature; +162 K with its sign), or 120 K (23%; +40 K) if their carbon can become graphite, against 85 K for guessing their median. Many of the published ones are only upper bounds, and one is disputed. On the old cases, which are no test of the changes, it grew the metal in 19 of the 24 that did (RPBE in 4, and rev-vdW-DF2 in 2 if every adsorbate crowds every other), and wrongly in 3 of the 11 that didn't. It was off by 78 K (16%; +58 K) in 18 lowest reported temperatures of growth, against 47 K for guessing, and by 267 K (50%; +255 K) in 8 of decomposition, or 126 K (24%; +37 K) with graphite, against 86 K. Temperatures outside 50 to 650 °C count as those ends, and without graphite 9 of the 15 precursors didn't decompose below 650 °C. Most of the processes that grew the metal burn the ligands of Ru, Rh or Ir, and none confirms the model's growth from a chloride, or of a silicide or an aluminide. The model also missed our pass mark on published processes for Co, Cu, Ni, Pt, W and four nitrides, with no silicide or aluminide among them. They were listed beforehand, but the model was then changed after runs on closely related cycles, and a few weren't calculated. In rev-vdW-DF2 it grew the metal in 13 of 15 that did (7 if every adsorbate crowds every other, and 4 in RPBE), though two of those were only a Cu precursor's own decomposition. The count stayed at 13 until more of nitrogen's steps were added, which made it 14, but that came after these results had been seen, so the gain is no test. It grew the metal in just 2 of 12 more that had been set aside as poorer tests. It grew a conducting nitride in 2 of 10 that did, and only from 450 °C. Of 28 that gave an oxide, another nitride or nothing, it wrongly grew the conductor in 11 (4 with that crowding), and nothing in 14. With O₂ or O₃ as the only co-reactant, all 12 processes of Co, Cu, Ni and W really gave oxides, but it gave the metal in 7. It was off by a mean 122 K (23% of the absolute temperature; +89 K with its sign) in 11 lowest reported temperatures of growth, most of all on the nitrides, against 79 K for guessing their median. In 11 temperatures of decomposition, many only bounds and none on Cu or Ni, it was off by 264 K (51%; +264 K), or 135 K (26%; +84 K) with graphite, against 66 K. Those figures count as 650 °C the 2 that didn't grow below that, and the 7 that didn't decompose (1 with graphite)."], "members": [{"member": "W((CH3)3CN)2(N(CH3)2)2", "note": "None up to 923 K in RPBE. Perhaps lower in optB88-vdW. With shared crowding, 473 K. Any metal from the precursor by itself grows at this compound face's rates, though it would soon cover the face, so such growth may be false. The precursor's carbon has no sink in the model's main runs, so any that stays shuts the face, and limits the growth by assumption. A lack of deposition by the precursor alone, or a window's upper end, is therefore no sign that it's stable. In the other limit, if its carbon can also become graphite with no barrier, which may be too easy, the precursor alone first goes on depositing at 600 °C in rev-vdW-DF2. Only bare C atoms and chains become graphite, so any other fragments can jam the face, and delay that by over 100 K. Near or below the simulated amounts of N*, DFT's layers rebuild the face or react, so their saturation is unsure, and a real face may go on reacting.", "rev-vdW-DF2": 498.0, "r²SCAN+rVV10": 423.0, "optB88-vdW": 323.0}, {"member": "W(C6H6)2", "note": "None up to 923 K in RPBE. Perhaps lower in rev-vdW-DF2, r²SCAN+rVV10 and optB88-vdW. The precursor's carbon has no sink in the model's main runs, so any that stays shuts the face, and limits the growth by assumption. A lack of deposition by the precursor alone, or a window's upper end, is therefore no sign that it's stable. In the other limit, if its carbon can also become graphite with no barrier, which may be too easy, the precursor alone first goes on depositing at 650 °C in rev-vdW-DF2. Only bare C atoms and chains become graphite, so any other fragments can jam the face, and delay that by over 100 K.", "rev-vdW-DF2": 323.0, "r²SCAN+rVV10": 323.0, "optB88-vdW": 323.0}, {"member": "W(CH3)6", "note": "None up to 923 K in RPBE. With shared crowding, 673 K. Any metal from the precursor by itself grows at this compound face's rates, though it would soon cover the face, so such growth may be false. The precursor's carbon has no sink in the model's main runs, so any that stays shuts the face, and limits the growth by assumption. A lack of deposition by the precursor alone, or a window's upper end, is therefore no sign that it's stable. In the other limit, if its carbon can also become graphite with no barrier, which may be too easy, the precursor alone first goes on depositing at 275 °C in rev-vdW-DF2. Only bare C atoms and chains become graphite, so any other fragments can jam the face, and delay that by over 100 K. Near or below the simulated amounts of CHC*, DFT's layers rebuild the face or react, so their saturation is unsure, and a real face may go on reacting.", "rev-vdW-DF2": 473.0, "r²SCAN+rVV10": 473.0, "optB88-vdW": 498.0}, {"member": "W(CO)6", "note": "None up to 923 K in rev-vdW-DF2, r²SCAN+rVV10, optB88-vdW and RPBE. Any metal from the precursor by itself grows at this compound face's rates, though it would soon cover the face, so such growth may be false. The precursor's carbon has no sink in the model's main runs, so any that stays shuts the face, and limits the growth by assumption. A lack of deposition by the precursor alone, or a window's upper end, is therefore no sign that it's stable. In the other limit, if its carbon can also become graphite with no barrier, which may be too easy, the precursor alone first goes on depositing at 250 °C in rev-vdW-DF2. Only bare C atoms and chains become graphite, so any other fragments can jam the face, and delay that by over 100 K."}], "agreement": {"margin": 25.0, "all methods": {"on_each_member's_sign": {"agree": 3, "disagree": 0}, "on_each_pair's_order": {"agree": 1, "disagree": 0, "too_close_to_tell": 2}}, "r²SCAN+rVV10 against rev-vdW-DF2": {"on_each_member's_sign": {"agree": 3, "disagree": 0}, "on_each_pair's_order": {"agree": 2, "disagree": 0, "too_close_to_tell": 1}, "mean_difference": -25.0, "mean_absolute_difference_as_percent_of_the_mean_size": 5.8, "mean_absolute_difference_in_changes_between_members_as_percent_of_their_mean_size": 42.9}, "optB88-vdW against rev-vdW-DF2": {"on_each_member's_sign": {"agree": 3, "disagree": 0}, "on_each_pair's_order": {"agree": 1, "disagree": 0, "too_close_to_tell": 2}, "mean_difference": -50.0, "mean_absolute_difference_as_percent_of_the_mean_size": 15.5, "mean_absolute_difference_in_changes_between_members_as_percent_of_their_mean_size": 114.3}}}, {"quantity": "the lowest temperature at which the precursor by itself goes on depositing if its carbon can also become graphite with no barrier, in K", "methods_and_checks": ["Our own mean-field simulations of thermal ALD on one face of the film, every 25 °C from 50 to 650 °C, with rate constants from plane-wave DFT: rev-vdW-DF2's structures and vibrations, and each functional's single points. Doses are 10 Pa of the precursor for 2 s and 100 Pa of each co-reactant for 10 s. optB88-vdW is close kin to rev-vdW-DF2, and RPBE has no dispersion, which can give a molecule a false barrier to landing. The model has only the film's own surface and buries free carbon only where a quantity says so, so it can miss the decomposition that ends a real window. It assumes that by-products never return, so that an uphill cycle can run, that a dose of Si or B limits itself, and that just one layer of a compound film can react in a cycle, and mixes freely. It also assumes that H and a co-reactant's own species don't crowd the precursor's, though in DFT's layers they do. Many windows rest on that, so a note gives rev-vdW-DF2's value with shared crowding where it differs. Each cycle has its own list of steps, whose choice can change a carbon-bearing precursor's growth hundreds of times, and decide whether there is any. A full layer can jam, since a step's products need their whole size in it, which can give a false lack of growth. Growth can be very sensitive to those sizes: making one residue 7% smaller cut one cycle's a hundredfold, and giving fragments that differ only in H their own sizes, in place of one, moved some onsets by over 200 K, in several functionals alike. Growth counts as the film's where it's near its composition, the precursor doesn't go on depositing with its residues, and no one foreign solid stays favoured, with over one atom a nm² of its foreign elements on the face, through all the doses (in unlimited growth, the precursor's) of the last cycle, or of most of the last ones where they swing. One usually is after some dose, so a real film may be impure. Growth doesn't count as self-limited where a longer dose of the precursor, or of a co-reactant with Al or Zn, was found to raise the deposit steeply, to several layers. All four functionals put every checked deposition from a halide, a carbonyl or RuO4 too far uphill, by about half of its enthalpy's mean size, so a lack of growth, or etching, may be false even where they agree. This model missed our pass mark against published processes (70% of each outcome right, and temperatures within 50 K, better than guessing their median and 75% in order). So did an earlier version, whose cases guided its changes. It ran at its own doses, on flat faces, and is fitted to no case, but wasn't built blind to any. Growth counted, self-limited or not, at any temperature that the paper tried, unless one foreign solid stayed favoured. The figures are rev-vdW-DF2's. Its new cases are too few for a pass. Of 6 processes that grew the metal, it grew it in 3, but all of those are just old cases with one more dose. In 6 that grew an oxide or a nitride, it grew no metal, but nothing else either. For 7 precursors, its temperatures of decomposition were a mean 219 K from the published ones (42% of the absolute temperature; +162 K with its sign), or 120 K (23%; +40 K) if their carbon can become graphite, against 85 K for guessing their median. Many of the published ones are only upper bounds, and one is disputed. On the old cases, which are no test of the changes, it grew the metal in 19 of the 24 that did (RPBE in 4, and rev-vdW-DF2 in 2 if every adsorbate crowds every other), and wrongly in 3 of the 11 that didn't. It was off by 78 K (16%; +58 K) in 18 lowest reported temperatures of growth, against 47 K for guessing, and by 267 K (50%; +255 K) in 8 of decomposition, or 126 K (24%; +37 K) with graphite, against 86 K. Temperatures outside 50 to 650 °C count as those ends, and without graphite 9 of the 15 precursors didn't decompose below 650 °C. Most of the processes that grew the metal burn the ligands of Ru, Rh or Ir, and none confirms the model's growth from a chloride, or of a silicide or an aluminide. The model also missed our pass mark on published processes for Co, Cu, Ni, Pt, W and four nitrides, with no silicide or aluminide among them. They were listed beforehand, but the model was then changed after runs on closely related cycles, and a few weren't calculated. In rev-vdW-DF2 it grew the metal in 13 of 15 that did (7 if every adsorbate crowds every other, and 4 in RPBE), though two of those were only a Cu precursor's own decomposition. The count stayed at 13 until more of nitrogen's steps were added, which made it 14, but that came after these results had been seen, so the gain is no test. It grew the metal in just 2 of 12 more that had been set aside as poorer tests. It grew a conducting nitride in 2 of 10 that did, and only from 450 °C. Of 28 that gave an oxide, another nitride or nothing, it wrongly grew the conductor in 11 (4 with that crowding), and nothing in 14. With O₂ or O₃ as the only co-reactant, all 12 processes of Co, Cu, Ni and W really gave oxides, but it gave the metal in 7. It was off by a mean 122 K (23% of the absolute temperature; +89 K with its sign) in 11 lowest reported temperatures of growth, most of all on the nitrides, against 79 K for guessing their median. In 11 temperatures of decomposition, many only bounds and none on Cu or Ni, it was off by 264 K (51%; +264 K), or 135 K (26%; +84 K) with graphite, against 66 K. Those figures count as 650 °C the 2 that didn't grow below that, and the 7 that didn't decompose (1 with graphite)."], "members": [{"member": "W((CH3)3CN)2(N(CH3)2)2", "note": "No temperature can be given in RPBE. Any metal from the precursor by itself grows at this compound face's rates, though it would soon cover the face, so such growth may be false. The precursor's carbon has no sink in the model's main runs, so any that stays shuts the face, and limits the growth by assumption. A lack of deposition by the precursor alone, or a window's upper end, is therefore no sign that it's stable. In the other limit, if its carbon can also become graphite with no barrier, which may be too easy, the precursor alone first goes on depositing at 600 °C in rev-vdW-DF2. Only bare C atoms and chains become graphite, so any other fragments can jam the face, and delay that by over 100 K. Near or below the simulated amounts of N*, DFT's layers rebuild the face or react, so their saturation is unsure, and a real face may go on reacting.", "rev-vdW-DF2": 873.0, "r²SCAN+rVV10": 873.0, "optB88-vdW": 873.0}, {"member": "W(C6H6)2", "note": "No temperature can be given in r²SCAN+rVV10, optB88-vdW and RPBE. The precursor's carbon has no sink in the model's main runs, so any that stays shuts the face, and limits the growth by assumption. A lack of deposition by the precursor alone, or a window's upper end, is therefore no sign that it's stable. In the other limit, if its carbon can also become graphite with no barrier, which may be too easy, the precursor alone first goes on depositing at 650 °C in rev-vdW-DF2. Only bare C atoms and chains become graphite, so any other fragments can jam the face, and delay that by over 100 K.", "rev-vdW-DF2": 923.0}, {"member": "W(CH3)6", "note": "No temperature can be given in RPBE. With shared crowding, 573 K. Any metal from the precursor by itself grows at this compound face's rates, though it would soon cover the face, so such growth may be false. The precursor's carbon has no sink in the model's main runs, so any that stays shuts the face, and limits the growth by assumption. A lack of deposition by the precursor alone, or a window's upper end, is therefore no sign that it's stable. In the other limit, if its carbon can also become graphite with no barrier, which may be too easy, the precursor alone first goes on depositing at 275 °C in rev-vdW-DF2. Only bare C atoms and chains become graphite, so any other fragments can jam the face, and delay that by over 100 K. Near or below the simulated amounts of CHC*, DFT's layers rebuild the face or react, so their saturation is unsure, and a real face may go on reacting.", "rev-vdW-DF2": 548.0, "r²SCAN+rVV10": 523.0, "optB88-vdW": 573.0}, {"member": "W(CO)6", "note": "No temperature can be given in RPBE. Any metal from the precursor by itself grows at this compound face's rates, though it would soon cover the face, so such growth may be false. The precursor's carbon has no sink in the model's main runs, so any that stays shuts the face, and limits the growth by assumption. A lack of deposition by the precursor alone, or a window's upper end, is therefore no sign that it's stable. In the other limit, if its carbon can also become graphite with no barrier, which may be too easy, the precursor alone first goes on depositing at 250 °C in rev-vdW-DF2. Only bare C atoms and chains become graphite, so any other fragments can jam the face, and delay that by over 100 K.", "rev-vdW-DF2": 523.0, "r²SCAN+rVV10": 573.0, "optB88-vdW": 523.0}], "agreement": {"margin": 25.0, "all methods": {"on_each_member's_sign": {"agree": 3, "disagree": 0}, "on_each_pair's_order": {"agree": 2, "disagree": 1}}, "r²SCAN+rVV10 against rev-vdW-DF2": {"on_each_member's_sign": {"agree": 3, "disagree": 0}, "on_each_pair's_order": {"agree": 2, "disagree": 0, "too_close_to_tell": 1}, "mean_difference": 8.33, "mean_absolute_difference_as_percent_of_the_mean_size": 3.9, "mean_absolute_difference_in_changes_between_members_as_percent_of_their_mean_size": 21.4}, "optB88-vdW against rev-vdW-DF2": {"on_each_member's_sign": {"agree": 3, "disagree": 0}, "on_each_pair's_order": {"agree": 2, "disagree": 0, "too_close_to_tell": 1}, "mean_difference": 8.33, "mean_absolute_difference_as_percent_of_the_mean_size": 1.3, "mean_absolute_difference_in_changes_between_members_as_percent_of_their_mean_size": 7.1}}}, {"quantity": "the width of the film's window of self-limited growth up to 400 °C, in K (25 for each temperature in it)", "methods_and_checks": ["Our own mean-field simulations of thermal ALD on one face of the film, every 25 °C from 50 to 650 °C, with rate constants from plane-wave DFT: rev-vdW-DF2's structures and vibrations, and each functional's single points. Doses are 10 Pa of the precursor for 2 s and 100 Pa of each co-reactant for 10 s. optB88-vdW is close kin to rev-vdW-DF2, and RPBE has no dispersion, which can give a molecule a false barrier to landing. The model has only the film's own surface and buries free carbon only where a quantity says so, so it can miss the decomposition that ends a real window. It assumes that by-products never return, so that an uphill cycle can run, that a dose of Si or B limits itself, and that just one layer of a compound film can react in a cycle, and mixes freely. It also assumes that H and a co-reactant's own species don't crowd the precursor's, though in DFT's layers they do. Many windows rest on that, so a note gives rev-vdW-DF2's value with shared crowding where it differs. Each cycle has its own list of steps, whose choice can change a carbon-bearing precursor's growth hundreds of times, and decide whether there is any. A full layer can jam, since a step's products need their whole size in it, which can give a false lack of growth. Growth can be very sensitive to those sizes: making one residue 7% smaller cut one cycle's a hundredfold, and giving fragments that differ only in H their own sizes, in place of one, moved some onsets by over 200 K, in several functionals alike. Growth counts as the film's where it's near its composition, the precursor doesn't go on depositing with its residues, and no one foreign solid stays favoured, with over one atom a nm² of its foreign elements on the face, through all the doses (in unlimited growth, the precursor's) of the last cycle, or of most of the last ones where they swing. One usually is after some dose, so a real film may be impure. Growth doesn't count as self-limited where a longer dose of the precursor, or of a co-reactant with Al or Zn, was found to raise the deposit steeply, to several layers. All four functionals put every checked deposition from a halide, a carbonyl or RuO4 too far uphill, by about half of its enthalpy's mean size, so a lack of growth, or etching, may be false even where they agree. This model missed our pass mark against published processes (70% of each outcome right, and temperatures within 50 K, better than guessing their median and 75% in order). So did an earlier version, whose cases guided its changes. It ran at its own doses, on flat faces, and is fitted to no case, but wasn't built blind to any. Growth counted, self-limited or not, at any temperature that the paper tried, unless one foreign solid stayed favoured. The figures are rev-vdW-DF2's. Its new cases are too few for a pass. Of 6 processes that grew the metal, it grew it in 3, but all of those are just old cases with one more dose. In 6 that grew an oxide or a nitride, it grew no metal, but nothing else either. For 7 precursors, its temperatures of decomposition were a mean 219 K from the published ones (42% of the absolute temperature; +162 K with its sign), or 120 K (23%; +40 K) if their carbon can become graphite, against 85 K for guessing their median. Many of the published ones are only upper bounds, and one is disputed. On the old cases, which are no test of the changes, it grew the metal in 19 of the 24 that did (RPBE in 4, and rev-vdW-DF2 in 2 if every adsorbate crowds every other), and wrongly in 3 of the 11 that didn't. It was off by 78 K (16%; +58 K) in 18 lowest reported temperatures of growth, against 47 K for guessing, and by 267 K (50%; +255 K) in 8 of decomposition, or 126 K (24%; +37 K) with graphite, against 86 K. Temperatures outside 50 to 650 °C count as those ends, and without graphite 9 of the 15 precursors didn't decompose below 650 °C. Most of the processes that grew the metal burn the ligands of Ru, Rh or Ir, and none confirms the model's growth from a chloride, or of a silicide or an aluminide. The model also missed our pass mark on published processes for Co, Cu, Ni, Pt, W and four nitrides, with no silicide or aluminide among them. They were listed beforehand, but the model was then changed after runs on closely related cycles, and a few weren't calculated. In rev-vdW-DF2 it grew the metal in 13 of 15 that did (7 if every adsorbate crowds every other, and 4 in RPBE), though two of those were only a Cu precursor's own decomposition. The count stayed at 13 until more of nitrogen's steps were added, which made it 14, but that came after these results had been seen, so the gain is no test. It grew the metal in just 2 of 12 more that had been set aside as poorer tests. It grew a conducting nitride in 2 of 10 that did, and only from 450 °C. Of 28 that gave an oxide, another nitride or nothing, it wrongly grew the conductor in 11 (4 with that crowding), and nothing in 14. With O₂ or O₃ as the only co-reactant, all 12 processes of Co, Cu, Ni and W really gave oxides, but it gave the metal in 7. It was off by a mean 122 K (23% of the absolute temperature; +89 K with its sign) in 11 lowest reported temperatures of growth, most of all on the nitrides, against 79 K for guessing their median. In 11 temperatures of decomposition, many only bounds and none on Cu or Ni, it was off by 264 K (51%; +264 K), or 135 K (26%; +84 K) with graphite, against 66 K. Those figures count as 650 °C the 2 that didn't grow below that, and the 7 that didn't decompose (1 with graphite)."], "members": [{"member": "W((CH3)3CN)2(N(CH3)2)2", "note": "Any metal from the precursor by itself grows at this compound face's rates, though it would soon cover the face, so such growth may be false. The precursor's carbon has no sink in the model's main runs, so any that stays shuts the face, and limits the growth by assumption. A lack of deposition by the precursor alone, or a window's upper end, is therefore no sign that it's stable. In the other limit, if its carbon can also become graphite with no barrier, which may be too easy, the precursor alone first goes on depositing at 600 °C in rev-vdW-DF2. Only bare C atoms and chains become graphite, so any other fragments can jam the face, and delay that by over 100 K. Near or below the simulated amounts of N* and Si*, DFT's layers rebuild the face or react, so their saturation is unsure, and a real face may go on reacting.", "rev-vdW-DF2": 0.0, "r²SCAN+rVV10": 0.0, "optB88-vdW": 0.0, "RPBE": 0.0}, {"member": "W(C6H6)2", "note": "The precursor's carbon has no sink in the model's main runs, so any that stays shuts the face, and limits the growth by assumption. A lack of deposition by the precursor alone, or a window's upper end, is therefore no sign that it's stable. In the other limit, if its carbon can also become graphite with no barrier, which may be too easy, the precursor alone first goes on depositing at 650 °C in rev-vdW-DF2. Only bare C atoms and chains become graphite, so any other fragments can jam the face, and delay that by over 100 K. Near or below the simulated amounts of Si*, DFT's layers rebuild the face or react, so their saturation is unsure, and a real face may go on reacting.", "rev-vdW-DF2": 0.0, "r²SCAN+rVV10": 0.0, "optB88-vdW": 0.0, "RPBE": 0.0}, {"member": "W(CH3)6", "note": "Any metal from the precursor by itself grows at this compound face's rates, though it would soon cover the face, so such growth may be false. The precursor's carbon has no sink in the model's main runs, so any that stays shuts the face, and limits the growth by assumption. A lack of deposition by the precursor alone, or a window's upper end, is therefore no sign that it's stable. In the other limit, if its carbon can also become graphite with no barrier, which may be too easy, the precursor alone first goes on depositing at 275 °C in rev-vdW-DF2. Only bare C atoms and chains become graphite, so any other fragments can jam the face, and delay that by over 100 K. Near or below the simulated amounts of CHC*, DFT's layers rebuild the face or react, so their saturation is unsure, and a real face may go on reacting.", "rev-vdW-DF2": 0.0, "r²SCAN+rVV10": 0.0, "optB88-vdW": 0.0, "RPBE": 0.0}, {"member": "W(CO)6", "note": "Any metal from the precursor by itself grows at this compound face's rates, though it would soon cover the face, so such growth may be false. The precursor's carbon has no sink in the model's main runs, so any that stays shuts the face, and limits the growth by assumption. A lack of deposition by the precursor alone, or a window's upper end, is therefore no sign that it's stable. In the other limit, if its carbon can also become graphite with no barrier, which may be too easy, the precursor alone first goes on depositing at 250 °C in rev-vdW-DF2. Only bare C atoms and chains become graphite, so any other fragments can jam the face, and delay that by over 100 K.", "rev-vdW-DF2": 0.0, "r²SCAN+rVV10": 0.0, "optB88-vdW": 0.0, "RPBE": 0.0}, {"member": "WBr5", "note": "Any metal from the precursor by itself grows at this compound face's rates, though it would soon cover the face, so such growth may be false. WBr4 (which is assumed to be as volatile as WCl4) leaves as fast as its vapour pressure in the model allows at 150 °C in rev-vdW-DF2; 200 °C in optB88-vdW. That rate is an upper bound, and the pressure can be several powers of ten off, so any etching, onset or end of growth there is unsure. In rev-vdW-DF2 at 400 °C a dose converts or removes nearly all of the main solid in the one layer within reach, so with a deeper reach it might go on. Near or below the simulated amounts of Br* and Cl*, DFT's layers rebuild the face or react, so their saturation is unsure, and a real face may go on reacting.", "rev-vdW-DF2": 0.0, "r²SCAN+rVV10": 0.0, "optB88-vdW": 0.0, "RPBE": 0.0}, {"member": "WCl5", "note": "With shared crowding, 0 K. At 400 °C rev-vdW-DF2 favours solid WCl3 after WCl5, by 0.09 eV an atom. The model keeps such atoms on top, for another dose to remove, so a real film may be less pure, or that solid. WCl4 leaves as fast as its vapour pressure in the model allows at 125 to 150 °C in rev-vdW-DF2; 75 °C in r²SCAN+rVV10; 175 °C in optB88-vdW. That rate is an upper bound, and the pressure can be several powers of ten off, so any etching, onset or end of growth there is unsure. Up to 400 °C the film is etched as WCl4 in only some functionals (350 to 400 °C in RPBE), so that may be their error. Whether the film grows up to 400 °C in rev-vdW-DF2 is reversed if a metal atom can join or leave the film with one halogen, as at a kink. In rev-vdW-DF2 at 350 to 400 °C a dose converts or removes nearly all of the main solid in the one layer within reach, so with a deeper reach it might go on. Near or below the simulated amounts of Cl* and Si*, DFT's layers rebuild the face or react, so their saturation is unsure, and a real face may go on reacting.", "rev-vdW-DF2": 50.0, "r²SCAN+rVV10": 0.0, "optB88-vdW": 25.0, "RPBE": 0.0}, {"member": "WCl6", "note": "With shared crowding, 0 K. At 400 °C rev-vdW-DF2 favours solid WCl3 after WCl6, by 0.10 eV an atom. The model keeps such atoms on top, for another dose to remove, so a real film may be less pure, or that solid. Up to 400 °C the film is etched as WCl5 in only some functionals (325 °C in RPBE), so that may be their error. Up to 400 °C the film is etched as WCl4 in only some functionals (350 to 400 °C in RPBE), so that may be their error. Whether the film grows up to 400 °C in rev-vdW-DF2 is reversed if a metal atom can join or leave the film with one halogen, as at a kink. In rev-vdW-DF2 at 350 to 400 °C a dose converts or removes nearly all of the main solid in the one layer within reach, so with a deeper reach it might go on. Near or below the simulated amounts of Cl* and Si*, DFT's layers rebuild the face or react, so their saturation is unsure, and a real face may go on reacting.", "rev-vdW-DF2": 50.0, "r²SCAN+rVV10": 0.0, "optB88-vdW": 25.0, "RPBE": 0.0}, {"member": "WF6", "note": "Near or below the simulated amounts of Cl* and F*, DFT's layers rebuild the face or react, so their saturation is unsure, and a real face may go on reacting.", "rev-vdW-DF2": 0.0, "r²SCAN+rVV10": 0.0, "optB88-vdW": 0.0, "RPBE": 0.0}, {"member": "WO2Cl2", "note": "SiO leaves as fast as its vapour pressure in the model allows at 550 to 650 °C in rev-vdW-DF2; 550 to 650 °C in optB88-vdW; 425 °C in RPBE. That rate is an upper bound, and the pressure can be several powers of ten off, so any etching, onset or end of growth there is unsure. In rev-vdW-DF2 WO2Cl2's dose is over 10,000 times its vapour pressure at 50 °C, so it would probably just condense there. The model doesn't let it, so any growth there may be false. Near or below the simulated amounts of O*, DFT's layers rebuild the face or react, so their saturation is unsure, and a real face may go on reacting.", "rev-vdW-DF2": 0.0, "r²SCAN+rVV10": 0.0, "optB88-vdW": 0.0, "RPBE": 0.0}, {"member": "WOCl4", "note": "SiO or WOCl3 leaves as fast as its vapour pressure in the model allows at 550 to 625 °C in rev-vdW-DF2; 150 and 550 to 650 °C in optB88-vdW. That rate is an upper bound, and the pressure can be several powers of ten off, so any etching, onset or end of growth there is unsure. Near or below the simulated amounts of O*, DFT's layers rebuild the face or react, so their saturation is unsure, and a real face may go on reacting.", "rev-vdW-DF2": 0.0, "r²SCAN+rVV10": 0.0, "optB88-vdW": 0.0, "RPBE": 0.0}, {"member": "WOF4", "note": "SiO leaves as fast as its vapour pressure in the model allows at 550 to 600 °C in rev-vdW-DF2; 550 to 650 °C in optB88-vdW. That rate is an upper bound, and the pressure can be several powers of ten off, so any etching, onset or end of growth there is unsure. Near or below the simulated amounts of Cl*, F* and O*, DFT's layers rebuild the face or react, so their saturation is unsure, and a real face may go on reacting.", "rev-vdW-DF2": 0.0, "r²SCAN+rVV10": 0.0, "optB88-vdW": 0.0, "RPBE": 0.0}], "agreement": {"margin": 25.0, "all methods but RPBE": {"on_each_member's_sign": {"agree": 0, "disagree": 0, "too_close_to_tell": 11}, "on_each_pair's_order": {"agree": 0, "disagree": 0, "too_close_to_tell": 55}}, "all methods": {"on_each_member's_sign": {"agree": 0, "disagree": 0, "too_close_to_tell": 11}, "on_each_pair's_order": {"agree": 0, "disagree": 0, "too_close_to_tell": 55}}, "r²SCAN+rVV10 against rev-vdW-DF2": {"on_each_member's_sign": {"agree": 0, "disagree": 0, "too_close_to_tell": 11}, "on_each_pair's_order": {"agree": 0, "disagree": 0, "too_close_to_tell": 55}, "mean_difference": -9.09, "mean_absolute_difference_as_percent_of_the_mean_size": null, "mean_absolute_difference_in_changes_between_members_as_percent_of_their_mean_size": null}, "optB88-vdW against rev-vdW-DF2": {"on_each_member's_sign": {"agree": 0, "disagree": 0, "too_close_to_tell": 11}, "on_each_pair's_order": {"agree": 0, "disagree": 0, "too_close_to_tell": 55}, "mean_difference": -4.55, "mean_absolute_difference_as_percent_of_the_mean_size": null, "mean_absolute_difference_in_changes_between_members_as_percent_of_their_mean_size": null}, "RPBE against rev-vdW-DF2": {"on_each_member's_sign": {"agree": 0, "disagree": 0, "too_close_to_tell": 11}, "on_each_pair's_order": {"agree": 0, "disagree": 0, "too_close_to_tell": 55}, "mean_difference": -9.09, "mean_absolute_difference_as_percent_of_the_mean_size": null, "mean_absolute_difference_in_changes_between_members_as_percent_of_their_mean_size": null}}}]}